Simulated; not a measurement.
{"material": "P4/nmm PrOBr(001) on P4/nmm NdSF(001)", "family": "junctions of semiconductors and insulators", "design": {"substrate": "NdSF", "film": "PrOBr", "fit": 1}, "method": "One abrupt interface between two stoichiometric slabs in vacuum, at 0 K, with the film strained to the substrate. Indices are on the axes of each space group's standard setting. Each crystal was relaxed beforehand in r²SCAN+rVV10 in VASP. The learned potential PET-MAD ranked its faces and endings, and with D3 chose the arrangement, and but for magnetic metals and some other magnets set the film's thinning and inner displacements and each slab's far face, which DFT holds as they are. r²SCAN+rVV10 in our DFT code (PAW, 480 eV, dipole correction) relaxed up to 6 Å on each side of the interface, and the same atoms of each slab alone, for up to three pairs of endings. The values are those of the pair with the highest work of separation less the cost of its two cuts, which is the potential's less what the bare slabs gain in DFT. Band edges are those of the unstrained bulk crystals in HSE06, plus any spin–orbit shift from r²SCAN in VASP, lined up by the atoms' potentials in each slab's middle, and followed to the interface along any field there.", "check_against_measurements": {"summary": "The valence offsets were compared with published measurements on 103 pairs, whatever face was measured, and the conduction offsets on 40, many of them derived from measured gaps. They were 0.91 and 0.93 eV off (root mean square). Half of the valence offsets were within 0.38 eV, but 19 missed by over 1 eV, and the worst by 3.9 eV. Sorted afterwards, those with a face that is said to be made neutral by a partly filled plane, or with a warning of a field, did no better than predicting no change, and those with a gap of over 6 eV were about 1.2 eV off. The work and the dipole are unchecked. About a fifth of the library was added after this comparison: most of its magnets, ordered alloys and semimetals, every crystal of over 24 atoms, and those with Pr, Nd or a noble gas.", "properties": {"valence offset": {"bar": "missed, with a mean error in a change of 0.92 eV, against a bar of 0.35 and 1.76 for predicting no change", "least_change_taken_as_resolved": "0.95 eV"}, "conduction offset": {"bar": "missed, with a mean error in a change of 0.70 eV, against a bar of 0.35 and 1.42 for predicting no change", "least_change_taken_as_resolved": "0.95 eV"}}}, "warnings": ["The 4f electrons of Pr and Nd are held in the core, as for a trivalent atom, by pslibrary's PAW files with an added f projector that was set by agreement with VASP.", "In real NdSF, 4f levels can lie inside this gap, which may then be narrower, and neither code has them.", "In real PrOBr, 4f levels can lie inside this gap, which may then be narrower by over 1 eV, with a higher valence edge, and neither code has them.", "Nothing tests how far the two crystals would react in time, or whether this interface could be grown. Other faces, endings or oxygen contents can give very different values."], "substrate": {"formula": "NdSF", "space_group": "P4/nmm", "lattice_lengths_A": [3.932, 3.932, 6.899], "face": "(001)", "cells_in_the_ending": 1, "outer_planes_before_relaxing": "S, Nd at 0.9 Å, F₂ at 2.4 Å", "on_the_relaxed_bare_face": "each element's outermost atom lies at a depth of 0.0 Å for S, 0.9 Å for Nd and 2.5 Å for F", "hse06_gap_eV": 2.05, "r2scan_rvv10_gap_without_spin_orbit_coupling_eV": 1.61, "spin_orbit_coupling_included": true, "bare_ionisation_energy_eV": 6.93, "bare_electron_affinity_eV": 4.87}, "film": {"formula": "PrOBr", "space_group": "P4/nmm", "lattice_lengths_A": [4.102, 4.102, 7.367], "face": "(001)", "cells_in_the_ending": 1, "outer_planes_before_relaxing": "Br, Pr at 1.5 Å, O₂ at 2.7 Å", "on_the_relaxed_bare_face": "each element's outermost atom lies at a depth of 0.0 Å for Br, 1.7 Å for Pr and 2.9 Å for O", "note": "The lattice lengths are the unstrained crystal's, and the bare levels the strained film's.", "hse06_gap_eV": 5.38, "r2scan_rvv10_gap_without_spin_orbit_coupling_eV": 4.8, "spin_orbit_coupling_included": true, "bare_ionisation_energy_eV": 7.49, "bare_electron_affinity_eV": 2.11}, "fit": "1 cell of PrOBr(001) on 1 of NdSF(001), with [010] along [100], in 15.5 Å² and 36 atoms; the film is strained by −4.2% and −4.2% in the plane and +7.0% along its normal", "values": {"valence_offset_eV": -0.99, "conduction_offset_eV": 2.34, "work_of_separation_J_per_m2": 0.62, "shortest_distance_across_A": 3.19, "interface_dipole_eV": -0.42, "alignment": "straddling (type I), with the lower conduction edge in NdSF and the higher valence edge in NdSF"}, "standard_errors": {}, "definitions": {"valence_offset_eV": "The film's valence edge less the substrate's.", "conduction_offset_eV": "The film's conduction edge less the substrate's.", "work_of_separation_J_per_m2": "The energy to part the interface into two relaxed slabs, with the film still strained.", "shortest_distance_across_A": "The shortest distance between an atom of the substrate and one of the film.", "interface_dipole_eV": "How far joining raises the film's levels against the substrate's, from where a common vacuum level puts them."}, "search": ["the learned potential PET-MAD, with D3's dispersion, relaxed 32 placings, and has a work of separation of 0.64 J/m² for this one", "NdSF ends, before relaxing and in one cell of its face, in S, Nd at 0.9 Å, F₂ at 2.4 Å", "PrOBr ends, before relaxing and in one cell of its face, in Br, Pr at 1.5 Å, O₂ at 2.7 Å", "the potential has no spin, and was given La in place of Nd and La in place of Pr"], "other_endings": [], "bonding": "shortest distance across 3.19 Å (Br–Nd, the film's atom first); contacts within 1.17 times their covalent radii and 0.7 Å of both atoms' shortest: Br–Nd 6.5 per nm² at 3.19 Å", "structure": {"cell_A": [[3.932, 0.0, 0.0], [0.0, 3.932, 0.0], [0.0, 0.0, 57.6]], "symbols": "S Nd F F Nd S S Nd F F Nd S S Nd F F Nd S Br Pr O O Pr Br Br Pr O O Pr Br Br Pr O O Pr Br", "substrate_atoms": 18, "positions_from_the_learned_potential_A": [[1.97, 3.93, 7.22], [0.01, 1.96, 8.17], [0.01, 3.93, 9.83], [1.97, 1.96, 9.83], [1.97, 3.93, 11.47], [0.0, 1.97, 12.37], [1.97, 0.0, 14.42], [0.0, 1.97, 15.27], [0.0, 0.0, 16.84], [1.97, 1.97, 16.84], [1.97, 0.0, 18.42], [0.0, 1.97, 19.27], [1.97, 0.0, 21.32], [3.93, 1.97, 22.22], [0.0, 0.0, 23.86], [1.97, 1.97, 23.85], [1.96, 0.0, 25.5], [3.92, 1.97, 26.44], [3.92, 1.99, 50.38], [1.96, 0.02, 48.71], [3.93, 0.02, 47.43], [1.96, 1.99, 47.43], [3.92, 1.99, 46.14], [1.96, 0.02, 44.54], [3.93, 1.98, 42.33], [1.96, 0.02, 40.75], [3.92, 0.02, 39.49], [1.96, 1.98, 39.49], [3.92, 1.98, 38.24], [1.96, 0.02, 36.66], [3.93, 1.98, 34.45], [1.96, 0.02, 32.85], [3.93, 0.02, 31.56], [1.96, 1.98, 31.56], [3.93, 1.98, 30.28], [1.96, 0.02, 28.73]], "relaxed_positions_A": [[1.97, 3.93, 7.22], [0.01, 1.96, 8.17], [0.01, 3.93, 9.83], [1.97, 1.96, 9.83], [1.97, 3.93, 11.47], [0.0, 1.97, 12.37], [1.97, 0.0, 14.42], [0.0, 1.97, 15.27], [0.0, 0.0, 16.84], [1.97, 1.97, 16.84], [1.97, 0.0, 18.42], [0.0, 1.97, 19.27], [1.97, 0.0, 21.32], [3.93, 1.97, 22.18], [-0.0, 0.0, 23.76], [1.97, 1.97, 23.76], [1.96, 0.0, 25.34], [3.93, 1.97, 26.27], [3.93, 1.98, 50.14], [1.96, 0.01, 48.47], [3.93, 0.01, 47.19], [1.97, 1.98, 47.19], [3.93, 1.98, 45.9], [1.96, 0.01, 44.3], [3.93, 1.98, 42.09], [1.96, 0.01, 40.51], [3.93, 0.01, 39.26], [1.96, 1.98, 39.25], [3.93, 1.98, 38.0], [1.96, 0.01, 36.42], [3.93, 1.98, 34.21], [1.96, 0.01, 32.6], [3.93, 0.01, 31.34], [1.96, 1.98, 31.34], [3.93, 1.98, 30.08], [1.96, 0.01, 28.53]], "largest_force_eV_per_A": 0.022}, "notes_on_the_results": {"warnings": ["In the slab of PrOBr, the elements' potentials have shifted from the bulk's by amounts that differ by 0.35 eV, and their mean places its edges."]}, "run_times": ["structure search with the learned potential PET-MAD and D3 (36 atoms): 81 s on 16 vCPUs (AMD EPYC).", "r²SCAN+rVV10 potentials and edges of a bulk crystal in our DFT code, 2 runs (6 atoms): 4 to 11 s each on 16 vCPUs (AMD EPYC).", "HSE06 band edges of a bulk crystal in our DFT code, 2 runs (6 atoms): 16 to 23 s each on 16 vCPUs (AMD EPYC).", "r²SCAN+rVV10 relaxation of a slab in our DFT code, 3 runs (18 to 36 atoms): 26 to 61 s each on 16 vCPUs (AMD EPYC, Intel Xeon).", "r²SCAN+rVV10 single point of a slab in our DFT code, 3 runs (18 to 36 atoms): 9 to 51 s each on 16 vCPUs (AMD EPYC, Intel Xeon)."]}